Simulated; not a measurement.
{"step": "cyclo[CH(SiCl)CHCHCHCH]* → (Cp)* + SiCl*", "abbreviations": {"Cp": "cyclopentadienyl, C5H5"}, "face": "TaSi₂(10-12)", "method": "r²SCAN+rVV10 single points in two plane-wave PAW programs, our DFT code and VASP 6.6.1 (at 600 eV, mostly on its GW or hard potentials, with real-space projectors and from a rough start in RPBE), on a saddle and the minima on its two sides, as rev-vdW-DF2 made them from a learned potential's path. They share the slab of 87 atoms, the k-mesh and the smearing. Both values are without spin, so that they can be compared. rev-vdW-DF2 found no moment at the saddle, though r²SCAN may have a lower, magnetic state. The minima needn't be the lowest states of the reactants and products, and a star marks what is adsorbed. This tests the programs, and says nothing of the functional's own error.", "bonded": {"before": "Si to 2 Si and 2 Ta; C to 1 Ta; C to 1 Si", "top": "Si to 2 Si and 2 Ta; C to 1 Si", "after": "Si to 2 Si and 2 Ta; C to 1 Si"}, "top_above_the_minimum_before_it_eV": {"our DFT code": 0.183, "VASP": 0.185, "difference": "0.002 eV, 1.1% of their mean size"}, "top_above_the_minimum_after_it_eV": {"our DFT code": 0.133, "VASP": 0.13, "difference": "0.003 eV, 2.3% of their mean size"}, "run_times": ["r²SCAN+rVV10 single point on a slab in our DFT code, with a search for lower electronic states, 3 runs (99 atoms): 193 to 293 s each on 16 vCPUs (AMD EPYC)."]}